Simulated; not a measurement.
{"formula": "Ba5Pd2AlO11", "space_group": "Pnma", "property": "orbital make-up of the electronic states", "method": {"name": "r²SCAN, with Löwdin's projections of the states", "program": "our DFT code", "known_error": "In our tests on 61 crystals, our DFT code and VASP agreed within 0.05 eV on a centre and 1 point on a share nine times in ten, but another choice of orbitals often changes a share by 10 to 60% of itself, and typically moves a centre by 0.1 eV, or by 0.3 for an early metal's d and 0.7 for a metal's p."}, "notes": ["Our DFT code projects the states on free atoms' orbitals, made orthogonal by Löwdin's method, and our own script averages over energy, so counts and shares are approximate.", "A shell's centre is the mean energy of the middle 80% of its filled states, over all its element's atoms, and its marks are the means around their 10% and 90% points. Its count includes its share of the bonds, so a formally empty shell has one too.", "What a shell has below the lowest energy that is counted, as in the 2s bands of N, O and F, is left out, so its count can be short.", "Energies are from the Fermi level, and states are counted down to −12 eV, or −17 for Ba 5p. A shell may have gaps between its marks, so its centre is a mean and needn't be a level. Weight in a distant band can pull a mark far out, and the centre too.", "Densities of states are of both spins, and are converged to about 5%, except beside narrow peaks and in dips. Those at the Fermi level are averaged over about 0.1 eV, so beside a steep edge they take in its tail.", "The rest of the states lies in shells that aren't named, such as most elements' outer s, or in no orbital, as between the atoms. Most metals' empty p shells aren't projected on, so their neighbours' counts and shares take in part of that weight.", "The empty d shell of Ba is projected on for the shares, and not for the counts.", "The d shell of Ba is wide enough to take in part of the neighbours' states, so its weight at the Fermi level can be too high.", "These states are calculated without spin–orbit coupling, which would split Ba 5p.", "The remaining notes are on the crystal's structure and ground state.", "Without a U, r²SCAN can turn an insulating oxide or halide with moments into a metal.", "r²SCAN can give a metal moments that are too large, or that the real one lacks, and can choose the wrong order."], "caution": "The crystal's structure or ground state is in some doubt; see the notes after the results.", "structure": {"cell": {"a": 18.768, "b": 5.758, "c": 11.108}, "sites": [["Ba", "4c", 0.0284, 0.25, 0.1038], ["Ba", "4c", 0.0683, 0.25, 0.4743], ["Ba", "4c", 0.2474, 0.25, 0.8792], ["Ba", "4c", 0.3259, 0.25, 0.5536], ["Ba", "4c", 0.3627, 0.25, 0.1956], ["Pd", "4c", 0.0672, 0.25, 0.7948], ["Pd", "4c", 0.4339, 0.25, 0.7971], ["Al", "4c", 0.1897, 0.25, 0.2453], ["O", "4c", 0.1514, 0.25, 0.6896], ["O", "4c", 0.2299, 0.25, 0.1041], ["O", "4c", 0.2505, 0.25, 0.3625], ["O", "4c", 0.4084, 0.25, 0.9686], ["O", "4c", 0.4702, 0.25, 0.6234], ["O", "8d", 0.0127, 0.0218, 0.6831], ["O", "8d", 0.1022, 0.0131, 0.9033], ["O", "8d", 0.1373, 0.5016, 0.2573]], "relaxed_in": "r²SCAN", "starting_structure": "a guess, made by putting other elements into another crystal's structure, and relaxing or resizing it with learned potentials"}, "values": {"filled_shells": {"Ba 5p": {"electrons_per_atom": 5.9, "centre_eV": -10.91, "lower_mark_eV": -11.3, "upper_mark_eV": -9.8}, "Pd 4d": {"electrons_per_atom": 7.8, "centre_eV": -4.12, "lower_mark_eV": -5.8, "upper_mark_eV": -0.5}, "Al 3p": {"electrons_per_atom": 0.8, "centre_eV": -3.06, "lower_mark_eV": -8.6, "upper_mark_eV": -1.4}, "O 2p": {"electrons_per_atom": 5.1, "centre_eV": -2.09, "lower_mark_eV": -5.1, "upper_mark_eV": -0.5}}, "states_at_the_fermi_level_per_eV_per_atom": 0.37, "mean_states_per_eV_per_atom_in_ranges_from_the_fermi_level": {"−1.5 to 0 eV": 1.02, "−0.3 to 0 eV": 0.54, "0 to 0.3 eV": 0.18, "0 to 1.5 eV": 0.035}, "shares_at_the_fermi_level_percent": {"O 2p": 67, "Pd 4d": 25, "Ba 5d": 4, "the rest": 3}, "states_at_the_fermi_level_per_eV_per_atom_of_its_element": {"Ba 5d": 0.052, "Pd 4d": 0.89, "Al 3p": 0.003, "O 2p": 0.43}}, "ground_state": {"method": "r²SCAN", "program": "our DFT code", "energy_above_hull_meV_per_atom": 15, "magnetic_order": "ferromagnetic", "kind_of_order_is_decided_in_this_method": false}, "notes_on_the_results": {"notes": ["Within 1.5 eV of the Fermi level the density of states, per eV and atom and averaged over about 0.1 eV, is highest (1.34) at −1.30 eV. It stays above half of that from −1.93 to −0.18 eV, which reaches beyond those 1.5 eV. Within 1.5 eV of the Fermi level it is lowest (0.000) at +1.05 eV.", "The remaining notes are on the crystal's structure and ground state.", "The magnetic order is undecided, since the lowest states are too close to rank with confidence.", "The ground state's Fermi level lies about 0.1 eV below a gap of about 1.9 eV, with 4 holes between them for every 76 atoms."]}, "run_times": {"this_property": ["Our DFT code, r²SCAN single point with density of states, 2 runs (76 atoms, 72 k-points, 288-point k-mesh for the density of states, spin-polarised): 42 to 58 min each on 16 vCPUs (Intel Xeon).", "Of these, the runs added for the analysis of the shells (methods run: r²SCAN) used 15 vCPU-hours.", "Of these, the runs added for the analysis of the Fermi level (methods run: r²SCAN) used 11 vCPU-hours.", "A calculation may also rest on runs that weren't added for it."]}}